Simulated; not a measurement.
{"material": "amorphous Si₅₅Ta₂₅Sc₂₀ oxynitride with 29% N", "family": "silicate, aluminate and oxynitride glasses", "design": {"Al": 0, "Mg": 0, "Sr": 0, "La": 0, "Y": 0, "Sc": 20, "Ta": 25, "Ti": 0, "nitrogen": 29}, "nominal_atomic_percent": {"Si": 19.87, "Ta": 9.03, "Sc": 7.22, "O": 45.35, "N": 18.52}, "method": "One small cell of this glass, which a learned potential quenched from the melt. r²SCAN in the DFT code relaxed the atoms without spin, in a cell whose volume the potential had set, and HSE06 was run on the result. A gap lies between a cell's highest filled and lowest empty levels at Γ, so tail and defect states count. The formation energy is from the elements' crystals and O₂ and N₂ molecules, with no correction. The quench is many orders of magnitude faster than any real melt's, and the glass has no hydrogen or pores, so a deposited film may be denser or lighter. This composition may crystallise, unmix or lose nitrogen when it is really melted.", "check_against_measurements": "None of these values has been checked against measurements.", "atoms_in_the_cell": {"N": 15, "O": 36, "Sc": 6, "Si": 16, "Ta": 7}, "shows_crystalline_order": false, "formation_energy_ev_per_atom": -2.438, "r2scan_gap_ev": 2.699, "hse06_gap_ev": 3.572, "relaxation": {"converged": true, "steps": 10, "energy_change_ev": -0.418, "largest_force_left_ev_per_angstrom": 0.036}, "structure_from_the_learned_potential": {"cubic_cell_side_angstrom": 10.244, "positions_angstrom": {"N": [[1.63, 6.077, 5.557], [1.68, 1.964, 9.118], [4.81, 9.088, 8.303], [4.221, 0.854, 6.233], [0.674, 1.067, 6.413], [8.271, 2.226, 0.045], [10.096, 8.33, 0.617], [3.6, 3.526, 2.37], [0.901, 3.918, 3.559], [2.146, 8.515, 2.066], [2.478, 1.363, 3.837], [6.174, 8.911, 5.853], [6.974, 7.311, 4.096], [5.031, 1.833, 9.956], [6.912, 9.955, 10.173]], "O": [[1.401, 6.377, 0.029], [4.237, 4.765, 7.653], [8.151, 7.969, 9.023], [6.72, 1.281, 2.18], [2.199, 9.923, 7.72], [6.334, 3.884, 8.902], [0.984, 4.366, 7.767], [9.933, 0.14, 8.755], [4.27, 6.934, 5.276], [8.468, 1.604, 5.338], [9.252, 0.427, 1.591], [6.471, 6.366, 8.062], [6.567, 3.388, 5.929], [2.501, 8.605, 9.771], [1.477, 2.191, 1.603], [8.859, 5.567, 2.834], [3.469, 0.672, 1.303], [6.553, 0.833, 7.547], [3.838, 6.533, 2.266], [8.42, 2.767, 7.758], [7.501, 7.046, 1.245], [9.307, 4.076, 5.705], [4.586, 8.787, 3.523], [9.99, 4.394, 0.911], [4.864, 8.678, 1.065], [3.264, 4.205, 10.153], [8.761, 2.881, 2.696], [0.226, 0.134, 4.048], [2.818, 7.353, 7.515], [8.943, 5.538, 8.851], [2.443, 8.806, 5.307], [2.716, 3.372, 5.675], [5.01, 5.997, 9.987], [8.374, 7.029, 6.501], [6.181, 5.145, 2.392], [8.861, 9.302, 5.599]], "Sc": [[9.79, 3.525, 9.147], [2.389, 5.431, 8.645], [4.61, 3.03, 6.3], [9.38, 6.359, 0.503], [6.074, 8.001, 9.737], [1.229, 0.194, 2.391]], "Si": [[2.16, 2.846, 3.023], [9.635, 0.486, 5.364], [2.742, 7.267, 5.807], [8.242, 1.745, 1.676], [9.764, 4.16, 2.546], [8.14, 3.002, 6.129], [3.18, 8.769, 8.339], [5.407, 7.941, 4.656], [7.346, 6.302, 2.707], [8.1, 6.658, 8.029], [3.772, 8.182, 2.237], [1.503, 7.925, 0.61], [5.409, 10.028, 6.971], [1.027, 0.803, 8.07], [7.724, 8.175, 5.509], [5.466, 5.188, 8.614]], "Ta": [[4.462, 4.963, 1.53], [5.423, 0.437, 1.03], [2.984, 2.285, 0.227], [6.841, 2.033, 9.027], [1.052, 4.344, 5.659], [2.449, 0.471, 5.479], [8.892, 9.637, 10.133]]}}, "structure_relaxed_by_dft": {"cubic_cell_side_angstrom": 10.244, "positions_angstrom": {"N": [[1.581, 6.113, 5.512], [1.76, 1.815, 9.064], [4.809, 9.082, 8.235], [4.288, 0.944, 6.257], [0.696, 1.015, 6.343], [8.3, 2.233, 0.005], [10.12, 8.311, 0.494], [3.635, 3.699, 2.686], [0.867, 3.904, 3.586], [2.131, 8.539, 2.041], [2.424, 1.368, 3.862], [6.175, 8.929, 5.82], [6.986, 7.308, 4.093], [5.047, 1.807, 9.977], [6.911, 9.994, 10.187]], "O": [[1.451, 6.34, 0.09], [4.248, 4.662, 7.692], [8.035, 8.066, 8.924], [6.758, 1.269, 2.182], [2.209, 9.844, 7.65], [6.333, 3.916, 9.101], [0.982, 4.395, 7.876], [9.929, 0.125, 8.706], [4.297, 6.909, 5.257], [8.453, 1.629, 5.375], [9.29, 0.416, 1.478], [6.439, 6.337, 8.091], [6.544, 3.399, 5.965], [2.562, 8.552, 9.742], [1.576, 2.273, 1.607], [8.876, 5.544, 2.81], [3.494, 0.656, 1.353], [6.627, 0.782, 7.594], [3.816, 6.559, 2.259], [8.366, 2.834, 7.773], [7.562, 7.059, 1.264], [9.283, 4.117, 5.753], [4.6, 8.784, 3.496], [9.99, 4.378, 0.896], [4.856, 8.685, 1.04], [3.273, 4.094, 0.048], [8.785, 2.842, 2.655], [0.035, 0.188, 3.901], [2.84, 7.285, 7.495], [8.904, 5.626, 8.904], [2.516, 8.795, 5.286], [2.617, 3.36, 5.74], [4.853, 6.035, 9.942], [8.333, 7.011, 6.492], [6.207, 5.162, 2.398], [8.877, 9.302, 5.632]], "Sc": [[9.696, 3.645, 9.125], [2.445, 5.364, 8.758], [4.564, 3.102, 6.154], [9.385, 6.344, 0.586], [6.0, 8.04, 9.678], [1.24, 0.229, 2.414]], "Si": [[2.177, 2.891, 3.078], [9.614, 0.499, 5.318], [2.765, 7.239, 5.788], [8.26, 1.717, 1.632], [9.773, 4.127, 2.533], [8.12, 3.033, 6.133], [3.189, 8.715, 8.294], [5.418, 7.941, 4.635], [7.366, 6.295, 2.711], [8.044, 6.693, 8.029], [3.764, 8.203, 2.208], [1.535, 7.911, 0.579], [5.453, 10.067, 6.957], [1.04, 0.719, 7.992], [7.722, 8.191, 5.501], [5.443, 5.163, 8.67]], "Ta": [[4.447, 4.948, 1.615], [5.455, 0.431, 1.049], [2.986, 2.171, 0.183], [6.838, 2.034, 9.046], [1.014, 4.385, 5.661], [2.532, 0.463, 5.498], [8.908, 9.607, 10.072]]}}, "run_times": ["a learned potential's quench at 7 K/ps in LAMMPS, 4 melts to a run, 4 runs (399 to 401 atoms): 3,858 to 4,251 s each on 4 vCPUs (AMD EPYC).", "a learned potential's quench of 6 small cells in LAMMPS (80 atoms): 247 s on 4 vCPUs (AMD EPYC).", "r²SCAN relaxation, 6 runs (80 to 81 atoms): 57 to 161 s each on 16 vCPUs (AMD EPYC).", "r²SCAN single point, 6 runs (80 to 81 atoms): 6 to 12 s each on 16 vCPUs (AMD EPYC).", "HSE06 single point, 6 runs (80 to 81 atoms): 14 to 24 s each on 16 vCPUs (AMD EPYC)."]}